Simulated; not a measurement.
{"material": "C2/m Ni₃Sn₄(20-1) on R-3m TlBiS₂(0001)", "family": "metals on semiconductors and insulators", "design": {"substrate": "TlBiS2", "film": "Ni3Sn4", "fit": 1}, "method": "One abrupt interface between two stoichiometric slabs in vacuum, at 0 K, with the film strained to the substrate. Indices are on the axes of each space group's standard setting. Each crystal was relaxed beforehand in r²SCAN+rVV10 in VASP. The learned potential PET-MAD ranked its faces and endings, and with D3 chose the arrangement, and but for magnetic metals and some other magnets set the film's thinning and inner displacements and each slab's far face, which DFT holds as they are. r²SCAN+rVV10 in our DFT code (PAW, 480 eV, dipole correction) relaxed up to 6 Å on each side of the interface, and the same atoms of each slab alone, for up to three pairs of endings. The values are those of the pair with the highest work of separation less the cost of its two cuts, which is the potential's less what the bare slabs gain in DFT. Band edges are those of the unstrained bulk crystals in HSE06, plus any spin–orbit shift, lined up by the atoms' potentials in each slab's middle, and followed to the interface along any field there. The spin–orbit shifts of TlBiS₂ are HSE06's own, on that build. They're how far the whole zone's edges move, against the mean potential, when the coupling is turned on.", "check_against_measurements": {"summary": "The barriers were compared with published measurements on 249 pairs, whatever face was measured and with a pair's two barriers related by its measured gap, and were 0.45 eV off for electrons and 0.53 for holes (root mean square), with the largest misses on wide gaps. Their differences between two substrates under one metal beat predicting none, though for electrons only narrowly without the gaps of over 5 eV, but those between two metals on one substrate didn't: they were 0.44 eV off against 0.38, though 70% of those measured at 0.2 eV or more had the right sign. The works were compared with those of 62 pairs, mostly from liquid drops on ceramics or glass and then raised by 28% (the median by which the solid metals' calculated surface energies exceed their liquids' measured surface tensions), and were 0.76 J/m² too high on average, most of all on nitrides, SiC and diamond, and their differences were worse than predicting none (1.04 against 0.54 J/m²). The dipole is unchecked. Where two metals' barriers were calculated to differ by 0.65 eV or more, the measured difference was typically a third of that, so a ranking of metals is the calculation's, and may not hold in real contacts. The 25 electron barriers that were calculated at 0.6 eV or less, with 1.5 eV or more for holes, were 0.5 eV too low on average. About a fifth of the library was added after this comparison: most of its magnets, ordered alloys and semimetals, every crystal of over 24 atoms, and those with Pr, Nd or a noble gas. Eleven electron barriers with those metals, seven of them Cr's, were then 0.77 eV off, or 0.43 without Cr on BN, which was 2.2 eV too low. Three more were stopped unfinished.", "properties": {"electron barrier": {"bar": "missed, with an error in a change of substrate of 0.63 eV, against a bar of 0.40 and 1.31 for predicting no change", "least_change_taken_as_resolved": "0.65 eV"}, "hole barrier": {"bar": "missed, with an error in a change of substrate of 0.80 eV, against a bar of 0.40 and 1.71 for predicting no change", "least_change_taken_as_resolved": "0.8 eV"}}, "failed": {"a barrier's change between two metals on one substrate": "an error of 0.44 eV, against a bar of 0.40 and 0.38 for predicting no change", "work of separation": "an error in a change of 1.04 J/m², against a bar of 0.45 and 0.54 for predicting no change"}}, "known_limit": "Against measurements of liquid metals on crystals with a gap, this method's works of separation did worse than predicting no change. They are those of ideal, clean faces, and can be many times the measured ones, above all on diamond, SiC and nitrides. Our DFT code often warns that a k-mesh, which is shifted off Γ, lacks the crystal's symmetry. For 107 bulk crystals with that warning, the HSE06 gaps were within 0.1 eV of VASP's. Its effect on the slabs is untested.", "warnings": ["Nothing tests how far the two crystals would react in time, or whether this interface could be grown. Other faces, endings or oxygen contents can give very different values."], "caution": "Some of these results are doubtful; see the notes after them.", "substrate": {"formula": "TlBiS2", "space_group": "R-3m", "lattice_lengths_A": [4.101, 4.101, 22.053], "face": "(0001)", "cells_in_the_ending": 2, "outer_planes_before_relaxing": "Tl, S₂ at 2.1 Å", "on_the_relaxed_bare_face": "each element's outermost atom lies at a depth of 0.0 Å for Tl, 1.8 Å for S and 3.3 Å for Bi", "hse06_gap_eV": 0.23, "r2scan_rvv10_gap_without_spin_orbit_coupling_eV": 0.58, "spin_orbit_coupling_included": true, "bare_ionisation_energy_eV": 4.29, "bare_electron_affinity_eV": 4.06}, "film": {"formula": "Ni3Sn4", "space_group": "C2/m", "lattice_lengths_A": [12.135, 4.041, 5.201], "face": "(20-1)", "cells_in_the_ending": 1, "outer_planes_before_relaxing": "Sn, Ni at 0.3 Å, Ni at 0.7 Å, Ni at 1.2 Å", "on_the_relaxed_bare_face": "each element's outermost atom lies at a depth of 0.0 Å for Sn and 0.4 Å for Ni", "note": "The lattice lengths are the unstrained crystal's, and the bare levels the strained film's.", "bare_work_function_eV": 4.41}, "fit": "2 cells of Ni₃Sn₄(20-1) on 4 of TlBiS₂(0001), with [010] along [11-20], in 58.2 Å² and 90 atoms; the film is strained by +3.2% and +1.5% in the plane and −1.2% along its normal", "values": {"electron_barrier_eV": null, "hole_barrier_eV": null, "work_of_separation_J_per_m2": 0.64, "shortest_distance_across_A": 2.52, "interface_dipole_eV": null}, "standard_errors": {"electron_barrier_eV": null, "hole_barrier_eV": null, "interface_dipole_eV": null}, "definitions": {"electron_barrier_eV": "The substrate's conduction edge less the Fermi level.", "hole_barrier_eV": "The Fermi level less the substrate's valence edge.", "work_of_separation_J_per_m2": "The energy to part the interface into two relaxed slabs, with the film still strained.", "shortest_distance_across_A": "The shortest distance between an atom of the substrate and one of the film.", "interface_dipole_eV": "How far joining raises the film's levels against the substrate's, from where a common vacuum level puts them.", "standard_errors": "Rough allowances for tied endings, a field in a slab, charge in r²SCAN's bands or a semimetal's gap on the k-mesh. They aren't statistical, and leave out the method's own error."}, "search": ["the learned potential PET-MAD, with D3's dispersion, relaxed 48 placings of 3 pairs of endings, and has a work of separation of 0.68 J/m² for this one", "TlBiS₂(0001) is made neutral by a partly filled outer plane, and ends, before relaxing and in 2 cells of its face, in Tl, S₂ at 2.1 Å", "Ni₃Sn₄ ends, before relaxing and in one cell of its face, in Sn, Ni at 0.3 Å, Ni at 0.7 Å, Ni at 1.2 Å"], "other_endings": null, "bonding": "shortest distance across 2.52 Å (Ni–Tl, the film's atom first); contacts within 1.17 times their covalent radii and 0.7 Å of both atoms' shortest: Ni–Tl 8.6 per nm² at 2.52–2.87 Å, Sn–S 1.7 per nm² at 2.81 Å, Sn–Tl 1.7 per nm² at 3.11 Å", "structure": {"cell_A": [[-2.05, 3.551, 0.0], [-12.302, -7.102, 0.0], [0.0, 0.0, 48.0]], "symbols": "Tl S S Bi Bi S S Tl Tl S S Bi Bi S S Tl Tl S S Bi Bi S S Tl Tl S S Bi Bi S S Tl Tl S S Bi Bi S S Tl Tl S S Bi Bi S S Tl Sn Sn Sn Ni Ni Ni Sn Sn Sn Sn Ni Ni Ni Sn Sn Sn Sn Ni Ni Ni Sn Sn Sn Sn Ni Ni Ni Sn Sn Sn Sn Ni Ni Ni Sn Sn Sn Sn Ni Ni Ni Sn", "substrate_atoms": 48, "positions_from_the_learned_potential_A": [[-4.15, -0.03, 6.69], [-6.1, -1.15, 8.58], [-2.12, -1.22, 8.53], [-2.06, 1.18, 10.13], [-4.12, -2.37, 10.12], [-4.04, 0.04, 11.71], [-6.22, -3.59, 11.67], [-4.1, 2.37, 13.81], [-6.15, -1.18, 13.81], [-6.15, 1.18, 15.91], [-2.05, 1.18, 15.91], [-8.2, -0.0, 17.48], [-4.1, -0.0, 17.48], [-4.1, 2.37, 19.05], [-6.15, -1.18, 19.05], [-2.05, 1.18, 21.16], [-6.15, 1.18, 21.16], [-4.0, 0.06, 23.42], [-2.07, 3.54, 23.45], [-6.21, -1.21, 24.64], [-1.99, -1.15, 25.04], [-2.03, 1.2, 26.7], [-4.24, -2.44, 26.29], [-5.07, -0.56, 28.11], [-10.31, -3.58, 6.69], [-12.25, -4.7, 8.58], [-8.27, -4.77, 8.53], [-8.21, -2.37, 10.13], [-10.27, -5.92, 10.12], [-10.19, -3.51, 11.71], [-0.07, -0.03, 11.67], [-10.25, -1.18, 13.81], [-12.3, -4.73, 13.81], [-12.3, -2.37, 15.91], [-8.2, -2.37, 15.91], [-14.35, -3.55, 17.48], [-10.25, -3.55, 17.48], [-10.25, -1.18, 19.05], [-12.3, -4.73, 19.05], [-8.2, -2.37, 21.16], [-12.3, -2.37, 21.16], [-10.36, -3.61, 23.29], [-8.19, 0.01, 23.14], [-12.31, -4.73, 25.01], [-8.27, -4.77, 24.83], [-8.16, -2.35, 26.28], [-10.15, -5.86, 26.48], [-9.89, -3.33, 28.22], [-2.43, 0.97, 41.31], [-3.45, -1.98, 41.11], [-6.32, -1.26, 39.72], [-3.98, 0.09, 39.35], [-1.47, 1.53, 39.05], [-4.21, -2.42, 38.54], [-1.79, -1.02, 38.44], [-4.78, -0.38, 36.95], [-12.97, -5.11, 36.7], [-1.61, -0.91, 35.39], [-6.34, -1.29, 35.07], [-3.92, 0.12, 34.67], [-1.46, 1.54, 34.29], [-4.18, -2.4, 33.94], [-12.28, -7.08, 32.61], [-3.01, 0.64, 32.44], [-3.99, -2.29, 30.99], [-1.56, -0.89, 30.74], [-11.58, -6.67, 30.23], [-3.89, 0.13, 30.21], [-1.7, 1.4, 29.42], [-7.56, -4.36, 41.31], [-10.63, -3.75, 41.11], [-11.44, -6.59, 39.72], [-9.1, -5.24, 39.35], [-6.6, -3.79, 39.05], [-11.39, -4.19, 38.54], [-8.97, -2.8, 38.44], [-9.91, -5.7, 36.95], [-5.8, -3.34, 36.7], [-8.78, -2.68, 35.39], [-11.47, -6.62, 35.07], [-9.05, -5.21, 34.67], [-6.61, -3.8, 34.29], [-11.37, -4.18, 33.92], [-7.16, -1.76, 32.64], [-8.2, -4.72, 32.4], [-11.32, -4.16, 30.89], [-8.74, -2.67, 30.8], [-6.37, -1.3, 30.28], [-9.04, -5.21, 30.07], [-6.67, -3.84, 29.68]], "relaxed_positions_A": [[-4.15, -0.03, 6.69], [-6.1, -1.15, 8.58], [-2.12, -1.22, 8.53], [-2.06, 1.18, 10.13], [-4.12, -2.37, 10.12], [-4.04, 0.04, 11.71], [-6.22, -3.59, 11.67], [-4.1, 2.37, 13.81], [-6.15, -1.18, 13.81], [-6.15, 1.18, 15.91], [-2.05, 1.18, 15.91], [-8.2, 0.0, 17.48], [-4.1, 0.0, 17.48], [-4.1, 2.37, 19.05], [-6.15, -1.18, 19.05], [-2.05, 1.18, 21.16], [-6.15, 1.18, 21.16], [-3.97, 0.08, 23.38], [-2.05, 3.55, 23.42], [-6.19, -1.2, 24.62], [-1.97, -1.14, 25.03], [-2.0, 1.21, 26.67], [-4.22, -2.43, 26.27], [-5.07, -0.56, 28.12], [-10.31, -3.58, 6.69], [-12.25, -4.7, 8.58], [-8.27, -4.77, 8.53], [-8.21, -2.37, 10.13], [-10.27, -5.92, 10.12], [-10.19, -3.51, 11.71], [-0.07, -0.03, 11.67], [-10.25, -1.18, 13.81], [-12.3, -4.73, 13.81], [-12.3, -2.37, 15.91], [-8.2, -2.37, 15.91], [-14.35, -3.55, 17.48], [-10.25, -3.55, 17.48], [-10.25, -1.18, 19.05], [-12.3, -4.73, 19.05], [-8.2, -2.37, 21.16], [-12.3, -2.37, 21.16], [-10.33, -3.6, 23.26], [-8.19, 0.01, 23.11], [-12.29, -4.72, 24.99], [-8.25, -4.76, 24.84], [-8.16, -2.34, 26.28], [-10.13, -5.85, 26.47], [-9.86, -3.32, 28.28], [-2.44, 0.96, 41.35], [-3.46, -1.99, 41.14], [-6.32, -1.27, 39.75], [-3.98, 0.08, 39.38], [-1.48, 1.52, 39.08], [-4.22, -2.43, 38.57], [-1.8, -1.03, 38.47], [-4.79, -0.39, 36.98], [-12.98, -5.12, 36.73], [-1.61, -0.91, 35.43], [-6.35, -1.3, 35.1], [-3.93, 0.11, 34.71], [-1.49, 1.52, 34.36], [-4.21, -2.42, 33.94], [-12.3, -7.09, 32.64], [-3.02, 0.64, 32.47], [-3.98, -2.29, 31.02], [-1.55, -0.88, 30.76], [-11.6, -6.69, 30.24], [-3.91, 0.12, 30.25], [-1.72, 1.38, 29.47], [-7.57, -4.37, 41.35], [-10.63, -3.76, 41.14], [-11.45, -6.6, 39.75], [-9.11, -5.25, 39.38], [-6.6, -3.8, 39.08], [-11.39, -4.2, 38.57], [-8.98, -2.81, 38.47], [-9.91, -5.71, 36.98], [-5.8, -3.35, 36.73], [-8.79, -2.69, 35.43], [-11.48, -6.62, 35.1], [-9.06, -5.21, 34.71], [-6.65, -3.83, 34.35], [-11.39, -4.2, 33.91], [-7.19, -1.77, 32.69], [-8.22, -4.73, 32.41], [-11.34, -4.17, 30.87], [-8.71, -2.65, 30.82], [-6.38, -1.31, 30.34], [-9.05, -5.22, 30.09], [-6.67, -3.84, 29.68]], "largest_force_eV_per_A": 0.034}, "notes_on_the_results": {"warnings": ["TlBiS₂'s bare levels, and so the dipole, are those of its partly filled plane, and may be far from a real surface's. So may the line-up, where the crystals hardly bond.", "Spin–orbit coupling may close or invert TlBiS₂'s gap, so its edges may be out by a few tenths of an eV.", "The comparison with measurements had no search of the whole zone, and took every spin–orbit shift from r²SCAN, so it doesn't test how the edges of TlBiS₂ are found here."], "why_null": "Values of electron_barrier_eV, hole_barrier_eV, interface_dipole_eV and other_endings that aren't known to be sound are left out."}, "run_times": ["structure search with the learned potential PET-MAD and D3 (90 atoms): 213 s on 16 vCPUs (AMD EPYC).", "r²SCAN+rVV10 potentials and edges of a bulk crystal in our DFT code (4 atoms): 7 s on 16 vCPUs (Intel Xeon).", "HSE06 band edges of a bulk crystal in our DFT code (4 atoms): 9 s on 16 vCPUs (Intel Xeon).", "r²SCAN+rVV10 relaxation of a slab in our DFT code, 7 runs (42 to 90 atoms): 41 to 765 s each on 16 vCPUs (AMD EPYC).", "r²SCAN+rVV10 single point of a slab in our DFT code, 7 runs (42 to 90 atoms): 35 to 315 s each on 16 vCPUs (AMD EPYC).", "HSE06 band edges of TlBiS₂, at listed points and over the zone, in our DFT code (4 atoms): 13 s on 16 vCPUs (AMD EPYC).", "HSE06 band edges of TlBiS₂ over the zone, without and with spin–orbit coupling, each started from r²SCAN, in our DFT code (4 atoms): 46 s on 16 vCPUs (Intel Xeon)."]}